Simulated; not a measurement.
{"material": "I4/mmm SnF₄(001) on Fdd2 PtF₄(100)", "family": "junctions of semiconductors and insulators", "design": {"substrate": "PtF4", "film": "SnF4", "fit": 1}, "method": "One abrupt interface between two stoichiometric slabs in vacuum, at 0 K, with the film strained to the substrate. Indices are on the axes of each space group's standard setting. Each crystal was relaxed beforehand in r²SCAN+rVV10 in VASP. The learned potential PET-MAD ranked its faces and endings, and with D3 chose the arrangement, and but for magnetic metals and some other magnets set the film's thinning and inner displacements and each slab's far face, which DFT holds as they are. r²SCAN+rVV10 in our DFT code (PAW, 480 eV, dipole correction) relaxed up to 6 Å on each side of the interface, and the same atoms of each slab alone, for up to three pairs of endings. The values are those of the pair with the highest work of separation less the cost of its two cuts, which is the potential's less what the bare slabs gain in DFT. Band edges are those of the unstrained bulk crystals in HSE06, plus any spin–orbit shift from r²SCAN in VASP, lined up by the atoms' potentials in each slab's middle, and followed to the interface along any field there.", "check_against_measurements": {"summary": "The valence offsets were compared with published measurements on 103 pairs, whatever face was measured, and the conduction offsets on 40, many of them derived from measured gaps. They were 0.91 and 0.93 eV off (root mean square). Half of the valence offsets were within 0.38 eV, but 19 missed by over 1 eV, and the worst by 3.9 eV. Sorted afterwards, those with a face that is said to be made neutral by a partly filled plane, or with a warning of a field, did no better than predicting no change, and those with a gap of over 6 eV were about 1.2 eV off. The work and the dipole are unchecked. About a fifth of the library was added after this comparison: most of its magnets, ordered alloys and semimetals, every crystal of over 24 atoms, and those with Pr, Nd or a noble gas.", "properties": {"valence offset": {"bar": "missed, with a mean error in a change of 0.92 eV, against a bar of 0.35 and 1.76 for predicting no change", "least_change_taken_as_resolved": "0.95 eV"}, "conduction offset": {"bar": "missed, with a mean error in a change of 0.70 eV, against a bar of 0.35 and 1.42 for predicting no change", "least_change_taken_as_resolved": "0.95 eV"}}}, "known_limit": "Our DFT code often warns that a k-mesh, which is shifted off Γ, lacks the crystal's symmetry. For 107 bulk crystals with that warning, the HSE06 gaps were within 0.1 eV of VASP's. Its effect on the slabs is untested.", "warnings": ["Nothing tests how far the two crystals would react in time, or whether this interface could be grown. Other faces, endings or oxygen contents can give very different values."], "caution": "Some of these results are doubtful; see the notes after them.", "substrate": {"formula": "PtF4", "space_group": "Fdd2", "lattice_lengths_A": [9.236, 9.595, 5.534], "face": "(100)", "cells_in_the_ending": 1, "outer_planes_before_relaxing": "F₂, Pt at 1.2 Å, F₄ at 2.3 Å (the cut goes through a plane of F₄, and leaves it partly filled, with F₂)", "on_the_relaxed_bare_face": "each element's outermost atom lies at a depth of 0.0 Å for F and 1.4 Å for Pt", "hse06_gap_eV": 3.3, "r2scan_rvv10_gap_without_spin_orbit_coupling_eV": 1.82, "spin_orbit_coupling_included": true, "bare_ionisation_energy_eV": 11.73, "bare_electron_affinity_eV": 8.43}, "film": {"formula": "SnF4", "space_group": "I4/mmm", "lattice_lengths_A": [4.065, 4.065, 7.606], "face": "(001)", "cells_in_the_ending": 1, "outer_planes_before_relaxing": "F, SnF₂ at 1.9 Å", "on_the_relaxed_bare_face": "each element's outermost atom lies at a depth of 0.0 Å for F and 1.9 Å for Sn", "note": "The lattice lengths are the unstrained crystal's, and the bare levels the strained film's.", "hse06_gap_eV": 5.54, "r2scan_rvv10_gap_without_spin_orbit_coupling_eV": 4.07, "spin_orbit_coupling_included": true, "bare_ionisation_energy_eV": 12.65, "bare_electron_affinity_eV": 7.11}, "fit": "5 cells of SnF₄(001) on 3 of PtF₄(100), with [110] along [011], in 79.6 Å² and 245 atoms; the film is strained by +0.1% and −3.6% in the plane and +0.5% along its normal", "values": {"valence_offset_eV": -1.61, "conduction_offset_eV": 0.63, "work_of_separation_J_per_m2": 0.44, "shortest_distance_across_A": 1.98, "interface_dipole_eV": -0.69, "alignment": "straddling (type I), with the lower conduction edge in PtF₄ and the higher valence edge in PtF₄"}, "standard_errors": {}, "definitions": {"valence_offset_eV": "The film's valence edge less the substrate's.", "conduction_offset_eV": "The film's conduction edge less the substrate's.", "work_of_separation_J_per_m2": "The energy to part the interface into two relaxed slabs, with the film still strained.", "shortest_distance_across_A": "The shortest distance between an atom of the substrate and one of the film.", "interface_dipole_eV": "How far joining raises the film's levels against the substrate's, from where a common vacuum level puts them."}, "search": ["the learned potential PET-MAD, with D3's dispersion, relaxed 32 placings, and has a work of separation of 0.27 J/m² for this one", "PtF₄ ends, before relaxing and in one cell of its face, in F₂, Pt at 1.2 Å, F₄ at 2.3 Å (the cut goes through a plane of F₄, and leaves it partly filled, with F₂)", "SnF₄ ends, before relaxing and in one cell of its face, in F, SnF₂ at 1.9 Å"], "other_endings": [], "bonding": "shortest distance across 1.98 Å (F–Pt, the film's atom first); contacts within 1.17 times their covalent radii and 0.7 Å of both atoms' shortest: F–Pt 3.8 per nm² at 1.98–2.04 Å, Sn–F 3.8 per nm² at 2.12–2.24 Å", "structure": {"cell_A": [[-2.767, 4.798, 0.0], [-13.834, -4.798, 0.0], [0.0, 0.0, 51.2]], "symbols": "F F Pt F F F F Pt F F F F Pt F F F F Pt F F F F Pt F F F F Pt F F F F Pt F F F F Pt F F F F Pt F F F F Pt F F F F Pt F F F F Pt F F F F Pt F F F F Pt F F F F Pt F F F F Pt F F F F Pt F F F F Pt F F F F Pt F F F F Pt F F F F Pt F F F F Pt F F F F Pt F F F F Pt F F F Sn F F F F Sn F F F F Sn F F F F Sn F F F F Sn F F F F Sn F F F F Sn F F F F Sn F F F F Sn F F F F Sn F F F F Sn F F F F Sn F F F F Sn F F F F Sn F F F F Sn F F F F Sn F F F F Sn F F F F Sn F F F F Sn F F F F Sn F F F F Sn F F F F Sn F F F F Sn F F F F Sn F F F F Sn F F F", "substrate_atoms": 120, "positions_from_the_learned_potential_A": [[-7.93, 0.11, 6.53], [-6.62, -2.27, 6.81], [-7.12, -0.84, 7.9], [-11.03, 0.1, 7.6], [-7.75, 0.69, 9.07], [-6.21, -1.85, 9.37], [-6.18, 3.02, 8.29], [-7.13, 2.36, 9.93], [-5.52, 1.65, 10.59], [-8.29, 1.69, 11.45], [-4.12, -0.73, 10.99], [-4.21, 4.08, 11.37], [-8.33, 0.0, 12.45], [-7.05, 0.8, 13.59], [-9.8, 0.81, 13.59], [-5.65, 3.21, 13.62], [-5.67, -1.6, 13.62], [-4.18, 2.4, 14.76], [-8.44, 1.6, 15.9], [-5.65, 1.59, 15.9], [-4.27, 3.98, 15.93], [-4.29, -0.8, 15.93], [-5.56, 0.0, 17.07], [-9.82, 0.8, 18.21], [-7.04, 0.81, 18.21], [-5.65, -1.59, 18.24], [-5.67, 3.2, 18.24], [-6.95, 2.4, 19.38], [-5.66, 1.62, 20.5], [-8.4, 1.56, 20.53], [-4.26, -0.83, 20.58], [-4.28, 3.97, 20.55], [-8.29, -0.02, 21.69], [-6.99, 0.76, 22.78], [-9.76, 0.77, 22.83], [-5.48, 3.29, 22.95], [-5.62, -1.7, 22.84], [-3.9, 2.51, 23.96], [-8.28, 1.68, 25.08], [-3.56, 4.02, 25.22], [-2.39, 0.11, 6.53], [-3.86, 2.53, 6.81], [-4.35, 3.96, 7.9], [-5.49, 0.1, 7.6], [-2.22, 0.69, 9.07], [-3.44, 2.95, 9.37], [-14.48, -1.78, 8.29], [-1.59, 2.36, 9.93], [-13.82, -3.15, 10.59], [-2.76, 1.69, 11.45], [-15.19, -0.73, 10.99], [-12.51, -0.71, 11.37], [-2.8, 0.0, 12.45], [-1.52, 0.8, 13.59], [-4.27, 0.81, 13.59], [-13.95, -1.59, 13.62], [-2.9, 3.2, 13.62], [-12.48, -2.4, 14.76], [-2.9, 1.6, 15.9], [-13.95, -3.21, 15.9], [-12.57, -0.81, 15.93], [-15.36, -0.8, 15.93], [-0.03, 0.0, 17.07], [-4.29, 0.8, 18.21], [-1.5, 0.81, 18.21], [-2.89, 3.21, 18.24], [-13.97, -1.6, 18.24], [-1.41, 2.4, 19.38], [-13.96, -3.18, 20.5], [-2.89, 1.52, 20.46], [-15.29, -0.82, 20.55], [-12.54, -0.81, 20.49], [-2.75, -0.0, 21.7], [-1.38, 0.71, 22.76], [-4.19, 0.9, 22.87], [-13.71, -1.62, 22.93], [-2.67, 3.03, 22.62], [-12.22, -2.35, 24.01], [-2.57, 1.66, 25.01], [-12.06, -0.75, 25.0], [-13.46, 0.11, 6.53], [-12.16, -2.27, 6.81], [-12.65, -0.84, 7.9], [-13.79, -4.7, 7.6], [-13.28, 0.69, 9.07], [-11.74, -1.85, 9.37], [-8.95, -1.78, 8.29], [-9.89, -2.44, 9.93], [-11.05, 1.65, 10.59], [-11.06, -3.11, 11.45], [-9.65, -0.73, 10.99], [-6.98, -0.71, 11.37], [-13.86, 0.0, 12.45], [-12.59, 0.8, 13.59], [-12.57, -3.98, 13.59], [-8.42, -1.59, 13.62], [-11.2, -1.6, 13.62], [-6.95, -2.4, 14.76], [-11.2, -3.2, 15.9], [-11.19, 1.59, 15.9], [-7.04, -0.81, 15.93], [-9.82, -0.8, 15.93], [-11.1, 0.0, 17.07], [-12.59, -4.0, 18.21], [-12.57, 0.81, 18.21], [-11.19, -1.59, 18.24], [-8.44, -1.6, 18.24], [-9.71, -2.4, 19.38], [-11.19, 1.62, 20.5], [-11.17, -3.29, 20.51], [-9.78, -0.82, 20.55], [-7.02, -0.81, 20.55], [-13.77, -0.06, 21.69], [-12.42, 0.7, 22.75], [-12.4, -4.07, 22.97], [-8.37, -1.61, 22.86], [-10.98, -1.79, 22.73], [-6.93, -2.39, 23.99], [-10.79, -3.23, 25.08], [-6.94, -0.86, 25.08], [-4.95, -0.52, 44.67], [-4.94, -0.52, 42.79], [-4.39, 1.4, 42.81], [-6.88, -0.04, 42.81], [-4.94, -0.52, 40.9], [-6.32, 1.88, 40.77], [-6.32, 1.88, 38.88], [-6.87, -0.04, 38.88], [-4.39, 1.4, 38.88], [-6.32, 1.88, 36.97], [-4.94, -0.52, 36.96], [-4.94, -0.52, 35.06], [-4.38, 1.4, 35.05], [-6.88, -0.04, 35.05], [-4.94, -0.52, 33.15], [-6.32, 1.88, 33.14], [-6.32, 1.88, 31.23], [-6.87, -0.04, 31.23], [-4.39, 1.4, 31.23], [-6.31, 1.92, 29.34], [-5.11, -0.54, 29.1], [-5.03, -0.51, 27.21], [-4.08, 1.29, 27.5], [-6.78, 0.52, 27.03], [-4.46, -0.5, 25.41], [-8.82, 0.44, 44.67], [-8.81, 0.44, 42.79], [-8.26, 2.36, 42.81], [-10.75, 0.92, 42.81], [-8.81, 0.44, 40.9], [-7.43, -1.96, 40.77], [-7.43, -1.96, 38.88], [-10.75, 0.92, 38.88], [-8.26, 2.36, 38.88], [-7.43, -1.96, 36.97], [-8.81, 0.44, 36.96], [-8.81, 0.44, 35.06], [-8.26, 2.36, 35.05], [-10.75, 0.92, 35.05], [-8.81, 0.44, 33.15], [-7.43, -1.96, 33.14], [-7.43, -1.96, 31.23], [-10.75, 0.92, 31.23], [-8.26, 2.36, 31.23], [-7.47, -2.01, 29.35], [-8.7, 0.46, 28.81], [-8.85, 0.43, 26.91], [-8.75, 2.51, 27.25], [-10.87, 0.47, 27.33], [-9.48, -0.41, 25.3], [-13.8, -2.44, 44.67], [-13.79, -2.44, 42.79], [-13.24, -0.52, 42.81], [-1.9, 2.84, 42.81], [-13.79, -2.44, 40.9], [-15.18, -0.04, 40.77], [-15.18, -0.04, 38.88], [-1.89, 2.84, 38.88], [-13.24, -0.52, 38.88], [-15.18, -0.04, 36.97], [-13.79, -2.44, 36.96], [-13.79, -2.44, 35.06], [-13.24, -0.52, 35.05], [-1.9, 2.84, 35.05], [-13.79, -2.44, 33.15], [-15.17, -0.04, 33.14], [-15.18, -0.04, 31.23], [-1.89, 2.84, 31.23], [-13.24, -0.52, 31.23], [-15.22, 0.02, 29.34], [-13.84, -2.31, 29.21], [-13.8, -2.39, 27.34], [-13.58, -0.42, 26.93], [-1.89, 2.96, 27.07], [-13.7, -2.82, 25.36], [-9.93, -3.4, 44.67], [-9.92, -3.4, 42.79], [-9.37, -1.48, 42.81], [-11.86, -2.92, 42.81], [-9.92, -3.4, 40.9], [-11.3, -1.0, 40.77], [-11.3, -1.0, 38.88], [-11.85, -2.92, 38.88], [-9.37, -1.48, 38.88], [-11.3, -1.0, 36.97], [-9.92, -3.4, 36.96], [-9.92, -3.4, 35.06], [-9.36, -1.48, 35.05], [-11.86, -2.92, 35.05], [-9.92, -3.4, 33.15], [-11.3, -1.0, 33.14], [-11.3, -1.0, 31.23], [-11.85, -2.92, 31.23], [-9.37, -1.48, 31.23], [-11.3, -1.05, 29.35], [-12.81, 1.26, 28.82], [-9.82, -3.37, 26.93], [-9.02, -1.63, 27.37], [-11.84, -2.65, 27.22], [-11.13, 1.73, 25.28], [-3.84, 3.32, 44.67], [-3.83, 3.32, 42.79], [-0.51, 0.44, 42.81], [-3.0, -1.0, 42.81], [-3.83, 3.32, 40.9], [-2.45, 0.92, 40.77], [-2.45, 0.92, 38.88], [-3.0, -1.0, 38.88], [-0.51, 0.44, 38.88], [-2.45, 0.92, 36.97], [-3.83, 3.32, 36.96], [-3.83, 3.32, 35.06], [-0.51, 0.44, 35.05], [-3.0, -1.0, 35.05], [-3.83, 3.32, 33.15], [-2.45, 0.92, 33.14], [-2.45, 0.92, 31.23], [-3.0, -1.0, 31.23], [-0.51, 0.44, 31.23], [-2.39, 0.91, 29.35], [-3.7, 3.35, 29.05], [-3.92, 3.26, 27.17], [-0.6, 0.5, 27.3], [-5.82, 3.7, 27.48], [-5.09, 2.21, 25.53]], "relaxed_positions_A": [[-7.93, 0.11, 6.53], [-6.62, -2.27, 6.81], [-7.12, -0.84, 7.9], [-11.03, 0.1, 7.6], [-7.75, 0.69, 9.07], [-6.21, -1.85, 9.37], [-6.18, 3.02, 8.29], [-7.13, 2.36, 9.93], [-5.52, 1.65, 10.59], [-8.29, 1.69, 11.45], [-4.12, -0.73, 10.99], [-4.21, 4.08, 11.37], [-8.33, 0.0, 12.45], [-7.05, 0.8, 13.59], [-9.8, 0.81, 13.59], [-5.65, 3.21, 13.62], [-5.67, -1.6, 13.62], [-4.18, 2.4, 14.76], [-8.44, 1.6, 15.9], [-5.65, 1.59, 15.9], [-4.27, 3.98, 15.93], [-4.29, -0.8, 15.93], [-5.56, 0.0, 17.07], [-9.82, 0.8, 18.21], [-7.04, 0.81, 18.21], [-5.65, -1.59, 18.24], [-5.67, 3.2, 18.24], [-6.95, 2.4, 19.38], [-5.68, 1.6, 20.51], [-8.4, 1.56, 20.51], [-4.23, -0.83, 20.58], [-4.27, 3.96, 20.56], [-8.31, -0.01, 21.69], [-7.01, 0.77, 22.79], [-9.78, 0.78, 22.81], [-5.48, 3.28, 22.96], [-5.66, -1.68, 22.85], [-3.9, 2.5, 23.97], [-8.32, 1.66, 25.05], [-3.56, 4.01, 25.2], [-2.39, 0.11, 6.53], [-3.86, 2.53, 6.81], [-4.35, 3.96, 7.9], [-5.49, 0.1, 7.6], [-2.22, 0.69, 9.07], [-3.44, 2.95, 9.37], [-14.48, -1.78, 8.29], [-1.59, 2.36, 9.93], [-13.82, -3.15, 10.59], [-2.76, 1.69, 11.45], [-15.19, -0.73, 10.99], [-12.51, -0.71, 11.37], [-2.8, 0.0, 12.45], [-1.52, 0.8, 13.59], [-4.27, 0.81, 13.59], [-13.95, -1.59, 13.62], [-2.9, 3.2, 13.62], [-12.48, -2.4, 14.76], [-2.9, 1.6, 15.9], [-13.95, -3.21, 15.9], [-12.57, -0.81, 15.93], [-15.36, -0.8, 15.93], [-0.03, 0.0, 17.07], [-4.29, 0.8, 18.21], [-1.5, 0.81, 18.21], [-2.89, 3.21, 18.24], [-13.97, -1.6, 18.24], [-1.41, 2.4, 19.38], [-13.98, -3.19, 20.51], [-2.87, 1.52, 20.47], [-15.29, -0.82, 20.55], [-12.55, -0.83, 20.49], [-2.74, -0.01, 21.71], [-1.37, 0.7, 22.79], [-4.17, 0.89, 22.88], [-13.73, -1.63, 22.89], [-2.67, 3.01, 22.63], [-12.24, -2.35, 23.97], [-2.58, 1.66, 25.02], [-12.08, -0.75, 24.96], [-13.46, 0.11, 6.53], [-12.16, -2.27, 6.81], [-12.65, -0.84, 7.9], [-13.79, -4.7, 7.6], [-13.28, 0.69, 9.07], [-11.74, -1.85, 9.37], [-8.95, -1.78, 8.29], [-9.89, -2.44, 9.93], [-11.05, 1.65, 10.59], [-11.06, -3.11, 11.45], [-9.65, -0.73, 10.99], [-6.98, -0.71, 11.37], [-13.86, 0.0, 12.45], [-12.59, 0.8, 13.59], [-12.57, -3.98, 13.59], [-8.42, -1.59, 13.62], [-11.2, -1.6, 13.62], [-6.95, -2.4, 14.76], [-11.2, -3.2, 15.9], [-11.19, 1.59, 15.9], [-7.04, -0.81, 15.93], [-9.82, -0.8, 15.93], [-11.1, 0.0, 17.07], [-12.59, -4.0, 18.21], [-12.57, 0.81, 18.21], [-11.19, -1.59, 18.24], [-8.44, -1.6, 18.24], [-9.71, -2.4, 19.38], [-11.2, 1.61, 20.5], [-11.18, -3.3, 20.49], [-9.78, -0.82, 20.53], [-7.03, -0.8, 20.55], [-13.78, -0.05, 21.67], [-12.43, 0.69, 22.74], [-12.41, -4.07, 22.95], [-8.41, -1.61, 22.84], [-10.99, -1.81, 22.69], [-6.98, -2.39, 23.98], [-10.84, -3.25, 25.03], [-7.0, -0.87, 25.1], [-4.93, -0.5, 44.59], [-4.92, -0.5, 42.71], [-4.37, 1.42, 42.73], [-6.86, -0.02, 42.73], [-4.92, -0.5, 40.82], [-6.31, 1.9, 40.69], [-6.31, 1.9, 38.8], [-6.86, -0.02, 38.8], [-4.37, 1.42, 38.8], [-6.3, 1.9, 36.89], [-4.92, -0.5, 36.88], [-4.92, -0.5, 34.97], [-4.37, 1.42, 34.97], [-6.86, -0.02, 34.97], [-4.92, -0.5, 33.07], [-6.3, 1.9, 33.05], [-6.31, 1.9, 31.15], [-6.86, -0.02, 31.15], [-4.37, 1.42, 31.15], [-6.28, 1.94, 29.26], [-5.08, -0.53, 29.11], [-5.03, -0.49, 27.22], [-4.07, 1.3, 27.49], [-6.77, 0.53, 27.0], [-4.5, -0.49, 25.41], [-8.8, 0.46, 44.59], [-8.8, 0.46, 42.71], [-8.24, 2.38, 42.73], [-10.73, 0.94, 42.73], [-8.8, 0.46, 40.82], [-7.41, -1.94, 40.69], [-7.41, -1.94, 38.8], [-10.73, 0.94, 38.8], [-8.24, 2.38, 38.8], [-7.41, -1.94, 36.89], [-8.79, 0.46, 36.88], [-8.8, 0.46, 34.97], [-8.24, 2.38, 34.97], [-10.73, 0.94, 34.97], [-8.79, 0.46, 33.07], [-7.41, -1.94, 33.05], [-7.41, -1.94, 31.15], [-10.73, 0.94, 31.15], [-8.24, 2.38, 31.15], [-7.44, -2.0, 29.28], [-8.68, 0.45, 28.75], [-8.83, 0.43, 26.85], [-8.71, 2.52, 27.23], [-10.85, 0.51, 27.29], [-9.54, -0.41, 25.28], [-13.78, -2.42, 44.59], [-13.78, -2.42, 42.71], [-13.22, -0.5, 42.73], [-1.88, 2.86, 42.73], [-13.78, -2.42, 40.82], [-15.16, -0.02, 40.69], [-15.16, -0.02, 38.8], [-1.88, 2.86, 38.8], [-13.22, -0.5, 38.8], [-15.16, -0.02, 36.89], [-13.77, -2.42, 36.88], [-13.78, -2.42, 34.97], [-13.22, -0.5, 34.97], [-1.88, 2.86, 34.97], [-13.77, -2.42, 33.07], [-15.16, -0.02, 33.05], [-15.16, -0.02, 31.15], [-1.88, 2.86, 31.15], [-13.22, -0.5, 31.15], [-15.19, 0.03, 29.25], [-13.81, -2.32, 29.2], [-13.79, -2.38, 27.32], [-13.55, -0.41, 26.89], [-1.87, 2.97, 27.04], [-13.69, -2.8, 25.33], [-9.91, -3.38, 44.59], [-9.9, -3.38, 42.71], [-9.35, -1.46, 42.73], [-11.84, -2.9, 42.73], [-9.9, -3.38, 40.82], [-11.29, -0.98, 40.69], [-11.29, -0.98, 38.8], [-11.84, -2.9, 38.8], [-9.35, -1.46, 38.8], [-11.28, -0.98, 36.89], [-9.9, -3.38, 36.88], [-9.9, -3.38, 34.97], [-9.35, -1.46, 34.97], [-11.84, -2.9, 34.97], [-9.9, -3.38, 33.07], [-11.28, -0.98, 33.05], [-11.29, -0.98, 31.15], [-11.84, -2.9, 31.15], [-9.35, -1.46, 31.15], [-11.31, -1.03, 29.27], [-12.81, 1.28, 28.77], [-9.8, -3.36, 26.88], [-9.0, -1.62, 27.32], [-11.82, -2.62, 27.18], [-11.23, 1.73, 25.21], [-3.82, 3.34, 44.59], [-3.82, 3.33, 42.71], [-0.49, 0.46, 42.73], [-2.99, -0.98, 42.73], [-3.82, 3.34, 40.82], [-2.43, 0.94, 40.69], [-2.43, 0.94, 38.8], [-2.98, -0.98, 38.8], [-0.49, 0.46, 38.8], [-2.43, 0.94, 36.89], [-3.81, 3.33, 36.88], [-3.82, 3.34, 34.97], [-0.49, 0.46, 34.97], [-2.98, -0.98, 34.97], [-3.81, 3.34, 33.07], [-2.43, 0.94, 33.05], [-2.43, 0.94, 31.15], [-2.98, -0.98, 31.15], [-0.49, 0.46, 31.15], [-2.35, 0.94, 29.27], [-3.71, 3.36, 29.04], [-3.91, 3.26, 27.15], [-0.58, 0.5, 27.25], [-5.8, 3.73, 27.43], [-5.09, 2.21, 25.52]], "largest_force_eV_per_A": 0.124}, "notes_on_the_results": {"warnings": ["Alone, the slab of PtF₄ has states deep in its gap, as a face that isn't fully reconstructed does. Its bare levels, the dipole and the work may therefore be far from a real surface's, and so may the line-up where the crystals hardly bond.", "In the slab of SnF₄, the elements' potentials have shifted from the bulk's by amounts that differ by 0.29 eV, and their mean places its edges.", "The joined cell has rearranged, moving an atom of F in SnF₄ by 1.7 Å, and another search could end elsewhere.", "Alone, the slab of PtF₄ has rearranged, moving an atom of F by 2.1 Å. Its bare levels are that slab's, and the work is measured against it."]}, "run_times": ["structure search with the learned potential PET-MAD and D3 (245 atoms): 1,402 s on 16 vCPUs (AMD EPYC).", "r²SCAN+rVV10 potentials and edges of a bulk crystal in our DFT code, 2 runs (5 to 10 atoms): 5 to 12 s each on 16 vCPUs (AMD EPYC).", "HSE06 band edges of a bulk crystal in our DFT code, 2 runs (5 to 10 atoms): 6 to 19 s each on 16 vCPUs (AMD EPYC).", "r²SCAN+rVV10 relaxation of a slab in our DFT code, 3 runs (120 to 245 atoms): 259 to 2,004 s each on 16 vCPUs (AMD EPYC).", "r²SCAN+rVV10 single point of a slab in our DFT code, 3 runs (120 to 245 atoms): 63 to 423 s each on 16 vCPUs (AMD EPYC, Intel Xeon)."]}